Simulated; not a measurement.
{"subject": "Segregation of F to the Σ7 (321)[-111] symmetric tilt boundary of Mo (bcc)", "series": ["Guests at the Σ7 (321)[-111] symmetric tilt boundary of Mo (bcc), in which the guest changes", "F at the grain boundaries of Mo (bcc), in which the boundary changes", "F at the Σ7 (321)[-111] symmetric tilt boundary of bcc metals, in which the host changes"], "method": "Plane-wave PAW r²SCAN, at a cutoff of 570 eV, with no spin–orbit coupling, zero-point energy or entropy. The periodic cell has 150 sites and one guest for every 0.93 nm² of the boundary, 9.3 Å from its images. Its size is fixed, and its second boundary, whose atoms are held, is 12.9 Å away. The learned potential PET-MAD proposed forms at the boundary from 78 starts. r²SCAN relaxed 13 of those forms, mostly the likeliest to be lowest. The perfect crystal, in a cell of 128 sites, was searched likewise. The starts had the guest both on sites and in holes, and an atom that it replaces goes to the perfect crystal. A guest beside a vacancy wasn't tried, and a large one may lie lower there. Relaxations ran to 0.015 eV/Å, looser than the program's default, on 4 k-points with a Gaussian smearing of 0.25 eV. Each energy is a single point on 26 k-points, at a smearing of 0.15 eV, with a search for lower electronic states, extrapolated to no smearing. In those the program solves a few k-points and interpolates to the rest, which isn't its default, and the search's trials take a coarser mesh. The other cells' meshes are about as dense. The other methods are such single points on r²SCAN's lowest structures, scaled to their own volume of Mo: PBEsol (510 eV, lengths × 0.9932) and RPBE (510 eV, lengths × 1.008). Neighbours are an element's atoms up to 1.25 times as far as its nearest. A segregation energy is a form's energy less that of the guest's lowest form in the perfect crystal, so a negative one means that the boundary binds it. Whether the guest would dissolve or precipitate isn't tested.", "known_errors": "In our tests on 14 cases in metals, twice the area moved the lowest segregation energy by 0.04 eV on average (6% of the mean size, and at most 0.20 eV), and the change in the work of separation by 0.05 eV on average (5% of the mean size, and at most 0.39 eV). Harder searches on other potentials found a form over 0.05 eV lower, in the bulk or at the boundary, in none of 40 random cases, and on the faces in 1 of 40.", "lab_check": "This sort missed its lab check, of segregation energies in metals. Differences between guests' enthalpies in one metal were off by 0.43 eV, or 139% of their measured size. The median of three of our higher-energy boundaries stood for a polycrystal. Ours is the lowest site's energy at 0 K, while a measurement is made hot, and averages over many sites.", "clean_boundary": {"method": "r²SCAN", "crystal": "bcc", "sigma": 7, "disorientation_deg": 38.21, "energy_J_m2": 1.988, "excess_volume_A": 0.24, "work_of_separation_J_m2": 4.53, "roomiest_hole_radius_A": 2.08, "roomiest_hole_radius_in_the_bulk_A": 1.76, "repeat_in_coincidence_cells": 1, "found_by": "A search of 2,444 trials on interatomic potentials, ranked by the learned PET-MAD, varied the grains' slide, the boundary's number of atoms and its repeat, at the crystal's composition. r²SCAN relaxed the lowest candidates, and this is the lowest of those that ended soundly, or the simplest that ties with it."}, "in_the_perfect_crystal": [{"form": "in place of Mo", "r²SCAN": {"site_without_the_guest": {"neighbours": "14 Mo at a mean 2.91 Å", "Voronoi_volume_A3": 15.6}, "guest_off_that_site_A": 1.08, "guest_to_neighbours_A": {"Mo": [2.16, 2.32, 2.32, 2.33, 2.33]}, "guest_Voronoi_volume_A3": 14.8, "largest_move_of_the_host_A": 0.09, "guest_Bader_charge_e": -0.79}}, {"form": "interstitial", "r²SCAN": {"nearest_site_of_the_clean_cell_A": 1.76, "guest_to_neighbours_A": {"Mo": [2.03, 2.03, 2.03, 2.03]}, "guest_Voronoi_volume_A3": 11.0, "largest_move_of_the_host_A": 0.28, "guest_Bader_charge_e": -0.82, "above_the_lowest_eV": 0.34}}], "at_the_boundary": [{"form": "interstitial, 0.4 Å from the plane", "such_places_per_nm2": 5.38, "r²SCAN": {"nearest_site_of_the_clean_cell_A": 1.92, "guest_to_neighbours_A": {"Mo": [2.15, 2.18, 2.19, 2.21]}, "guest_Voronoi_volume_A3": 13.3, "largest_move_of_the_host_A": 0.26, "guest_Bader_charge_e": -0.82, "segregation_energy_eV": -2.7}}, {"form": "interstitial, 0.4 Å from the plane", "such_places_per_nm2": 5.38, "r²SCAN": {"nearest_site_of_the_clean_cell_A": 1.98, "guest_to_neighbours_A": {"Mo": [2.17, 2.22, 2.25, 2.35, 2.42, 2.71]}, "guest_Voronoi_volume_A3": 13.2, "largest_move_of_the_host_A": 0.23, "guest_Bader_charge_e": -0.82, "segregation_energy_eV": -2.65}}, {"form": "interstitial, 0.6 Å from the plane", "such_places_per_nm2": 5.38, "r²SCAN": {"nearest_site_of_the_clean_cell_A": 1.69, "guest_to_neighbours_A": {"Mo": [2.1, 2.13, 2.13, 2.23]}, "guest_Voronoi_volume_A3": 13.8, "largest_move_of_the_host_A": 0.44, "guest_Bader_charge_e": -0.81, "segregation_energy_eV": -2.56}}, {"form": "interstitial, 0.9 Å from the plane", "such_places_per_nm2": 5.38, "r²SCAN": {"nearest_site_of_the_clean_cell_A": 1.92, "guest_to_neighbours_A": {"Mo": [2.14, 2.19, 2.2, 2.22, 2.56]}, "guest_Voronoi_volume_A3": 13.2, "largest_move_of_the_host_A": 0.28, "guest_Bader_charge_e": -0.82, "segregation_energy_eV": -2.44}}, {"form": "interstitial, 1.6 Å from the plane", "such_places_per_nm2": 5.38, "r²SCAN": {"nearest_site_of_the_clean_cell_A": 1.52, "guest_to_neighbours_A": {"Mo": [2.16, 2.18, 2.18, 2.2]}, "guest_Voronoi_volume_A3": 13.3, "largest_move_of_the_host_A": 0.94, "guest_Bader_charge_e": -0.82, "segregation_energy_eV": -2.24}}, {"form": "in place of Mo, 0.2 Å from the plane (the tightest site)", "such_places_per_nm2": 5.38, "r²SCAN": {"site_without_the_guest": {"neighbours": "11 Mo at a mean 2.80 Å", "Voronoi_volume_A3": 15.5}, "guest_off_that_site_A": 1.26, "guest_to_neighbours_A": {"Mo": [2.21, 2.22, 2.22, 2.32]}, "guest_Voronoi_volume_A3": 15.6, "largest_move_of_the_host_A": 0.21, "guest_Bader_charge_e": -0.8, "segregation_energy_eV": -1.82}}], "lowest_form": {"segregation_energy_eV": {"r²SCAN": -2.7, "PBEsol": -2.57, "RPBE": -2.4}, "agreement": "The methods agree on the sign. In r²SCAN, PBEsol and RPBE the boundary binds the guest. They span 0.30 eV, or 11% of the largest."}, "cohesion": {"method": "The cell is parted at the weakest cut that was found for the clean boundary (others may be as weak) by 13 Å of vacuum, with a dipole correction, and relaxed. The change in the work of separation is the guest's energy on the faces less that in its lowest form at the boundary (Rice and Wang's measure), so a positive one strengthens it and a negative one embrittles it. This is ideal brittle parting, with no plasticity, and it matters only as far as the guest gathers there. r²SCAN relaxed 2 of the potential's forms on the faces.", "lab_check": "This sort passed its lab check, of the sign of a guest's effect on cohesion in metals. Most of those measurements are loose, and the size of the change is unchecked.", "with_the_guest_in_its_lowest_form_on_or_just_under_either_face": {"form": "added, 1.6 Å beyond the outermost plane of a face", "r²SCAN": {"guest_to_neighbours_A": {"Mo": [2.09, 2.1]}, "largest_move_of_the_host_A": 0.11, "guest_Bader_charge_e": -0.73, "change_in_work_function_eV": 0.19, "segregation_energy_eV": -5.96}, "change_in_work_of_separation_eV_per_guest": {"r²SCAN": -3.27, "PBEsol": -3.32, "RPBE": -3.43}, "at_this_coverage": {"r²SCAN": {"J_m2": -0.56, "percent_of_the_clean_work": -12.5}}, "agreement": "The methods agree on the sign. In r²SCAN, PBEsol and RPBE it lowers the work of separation of the boundary. They span 0.16 eV, or 5% of the largest."}, "with_the_guest_left_where_that_cut_finds_it": {"form": "added, 1.6 Å beyond the outermost plane of a face", "r²SCAN": {"guest_to_neighbours_A": {"Mo": [2.1, 2.1]}, "largest_move_of_the_host_A": 0.11, "guest_Bader_charge_e": -0.73, "change_in_work_function_eV": 0.19, "segregation_energy_eV": -5.96}, "change_in_work_of_separation_eV_per_guest": {"r²SCAN": -3.26, "PBEsol": -3.31, "RPBE": -3.42}, "at_this_coverage": {"r²SCAN": {"J_m2": -0.56, "percent_of_the_clean_work": -12.4}}, "agreement": "The methods agree on the sign. In r²SCAN, PBEsol and RPBE it lowers the work of this parting, which isn't the easiest. They span 0.16 eV, or 5% of the largest."}}, "structure": {"about": "The lowest form at the boundary, relaxed in r²SCAN, in Å, from the guest outwards. The boundary is normal to z.", "cell": [[7.276, 6.806, 0.0], [-6.367, 6.806, 0.0], [0.0, 0.0, 25.746]], "atoms": "F 0.00 0.00 0.00; Mo 1.43 0.01 1.61; Mo 0.44 -0.07 -2.13; Mo -1.55 0.00 1.55; Mo -0.54 -2.11 -0.39; Mo 0.39 2.60 0.99; Mo -0.54 2.39 -1.40; Mo 2.29 -2.06 -0.35; Mo -2.36 -0.06 -2.02; Mo -0.53 -2.35 2.48; Mo 2.17 2.35 -1.39; Mo -2.35 2.50 0.97; Mo 3.14 -0.08 -1.97; Mo -3.20 -2.02 -0.33; Mo -0.52 1.98 3.35; Mo 1.31 -2.46 -2.91; Mo -1.43 -2.46 -2.90; Mo 2.22 -2.34 2.48; Mo 3.10 2.52 0.95; Mo 0.39 -0.43 4.09; Mo -3.27 2.34 -1.37; Mo 4.05 0.00 1.39; Mo -4.15 -0.01 1.40; Mo 1.30 1.89 -3.79; Mo 2.22 1.95 3.34; Mo -1.44 1.90 -3.79; Mo 1.28 -4.29 0.96; Mo -1.45 -4.30 0.95; Mo -0.53 -0.53 -4.58; Mo 0.36 -4.47 -1.37; Mo -2.36 -0.42 4.08; Mo -3.27 -2.37 2.49; Mo 1.34 4.78 -0.34; Mo -1.40 4.78 -0.33; Mo -3.25 1.98 3.34; Mo 2.22 -0.53 -4.59; Mo 3.14 -0.43 4.13; Mo 0.39 4.35 -2.90; Mo -2.38 -4.47 -1.38; Mo 1.29 4.47 2.47; Mo -1.44 4.47 2.49; Mo -5.06 -0.07 -1.95; Mo 4.03 -2.45 -2.92; Mo -3.26 -0.52 -4.56; Mo -4.16 -2.46 -2.90; Mo 4.03 1.88 -3.77; Mo 0.40 -4.83 3.32; Mo 1.31 -2.86 4.98; Mo -1.42 -2.86 4.98; Mo -4.16 1.89 -3.77; Mo 1.32 1.50 5.82; Mo 5.85 -0.07 -1.93; Mo -1.42 1.50 5.82; Mo 0.38 -2.95 -5.42; Mo -0.52 -4.92 -3.77; Mo 4.94 1.96 3.34; Mo 0.41 3.95 4.98; Mo 0.39 1.41 -6.29; Mo -5.08 -0.42 4.08; Mo -2.35 -2.95 -5.42; Mo -0.53 3.86 -5.43; Mo -0.52 -0.92 6.63; Mo 4.93 -0.52 -4.56; Mo -2.32 3.95 4.98; Mo -2.35 1.41 -6.28; Mo 6.77 -0.01 1.39; Mo 3.11 -2.95 -5.43; Mo 2.20 3.86 -5.42; Mo 2.22 -0.92 6.64; Mo -4.15 -2.86 4.98; Mo 5.84 -0.42 4.07; Mo 3.12 1.41 -6.28; Mo 4.05 1.51 5.82; Mo 1.28 -1.01 -7.10; Mo -4.15 1.50 5.81; Mo -1.45 -1.01 -7.10; Mo -3.25 -0.92 6.63; Mo -5.99 -0.52 -4.55; Mo -0.51 -5.30 5.81; Mo -5.08 1.41 -6.27; Mo 0.40 -3.36 7.49; Mo 4.02 -1.01 -7.10; Mo -0.51 3.45 7.49; Mo -4.18 -1.01 -7.09; Mo 4.95 -0.92 6.64; Mo -1.43 -5.40 -6.28; Mo 0.40 1.02 8.36; Mo -2.33 -3.36 7.49; Mo 2.22 3.45 7.49; Mo -0.54 -3.45 -7.93; Mo 1.28 3.36 -7.93; Mo -2.33 1.02 8.35; Mo -1.45 3.36 -7.93; Mo 3.13 -3.36 7.49; Mo -0.52 0.92 -8.83; Mo 2.19 -3.45 -7.93; Mo 1.30 5.89 6.63; Mo 3.13 1.02 8.35; Mo 2.21 0.92 -8.83; Mo 0.37 5.80 -7.09; Mo -3.27 -3.45 -7.93; Mo 1.31 -1.39 9.13; Mo -1.42 -1.39 9.13; Mo -3.25 0.92 -8.83; Mo 0.38 -1.47 -9.57; Mo -5.05 1.02 8.35; Mo -2.35 -1.47 -9.56; Mo 4.04 -1.39 9.13; Mo -4.15 -1.39 9.13; Mo 4.94 0.92 -8.83; Mo 3.11 -1.47 -9.57; Mo 5.86 1.02 8.35; Mo 1.30 2.94 9.99; Mo -1.43 2.94 9.99; Mo 0.39 -5.89 -8.83; Mo 0.40 5.41 9.13; Mo -0.52 -3.86 9.99; Mo 0.38 2.84 -10.42; Mo -5.08 -1.47 -9.56; Mo 2.21 -3.86 9.99; Mo -0.53 5.34 -9.57; Mo -0.52 0.57 10.96; Mo -2.35 2.84 -10.42; Mo 4.03 2.94 9.99; Mo 2.21 0.57 10.96; Mo 1.29 -3.96 -10.42; Mo -1.44 -3.96 -10.42; Mo 3.11 2.84 -10.42; Mo -3.25 0.57 10.96; Mo 1.26 0.51 -11.51; Mo -1.47 0.51 -11.51; Mo 0.43 -1.85 11.51; Mo -2.30 -1.85 11.51; Mo 4.93 0.57 10.96; Mo 3.16 -1.85 11.51; Mo -0.50 -2.00 -11.92; Mo 3.98 0.51 -11.51; Mo -4.20 0.51 -11.51; Mo 2.23 -2.00 -11.92; Mo -5.98 0.57 10.96; Mo -3.23 -2.00 -11.92; Mo -0.48 4.96 11.51; Mo -5.03 -1.85 11.51; Mo 0.36 2.54 12.55; Mo 1.32 4.80 -11.92; Mo -1.41 4.80 -11.92; Mo -2.37 2.54 12.55; Mo -0.56 -6.29 -11.51; Mo 3.09 2.54 12.55; Mo 1.27 -4.27 12.55; Mo -1.46 -4.27 12.55"}, "run_times": ["relaxations with the learned potential PET-MAD, which propose the guest's sites, 3 runs (128 to 150 atoms): 80 to 261 s each on 16 vCPUs (AMD EPYC, Intel Xeon).", "r²SCAN relaxation, 3 runs (128 to 129 atoms): 215 to 326 s each on 8 vCPUs (AMD EPYC).", "r²SCAN relaxation, in which at least one calculation stopped for want of memory: 594 s on 8 vCPUs (AMD EPYC).", "r²SCAN relaxation, 10 runs (129 to 151 atoms): 245 to 924 s each on 16 vCPUs (AMD EPYC, Intel Xeon).", "r²SCAN single point, with a search for lower electronic states, in the DFT code, 4 runs (128 to 150 atoms): 343 to 2,072 s each on 16 vCPUs (AMD EPYC, Intel Xeon).", "PBEsol stresses of the perfect crystal, for its lattice, in the DFT code (1 atoms): 5 s on 16 vCPUs (AMD EPYC).", "PBEsol single point, with a search for lower electronic states, in the DFT code, 7 runs (128 to 151 atoms): 25 to 37 s each on one H200.", "RPBE stresses of the perfect crystal, for its lattice, in the DFT code (1 atoms): 4 s on 16 vCPUs (AMD EPYC).", "RPBE single point, with a search for lower electronic states, in the DFT code, 7 runs (128 to 151 atoms): 18 to 44 s each on one H200.", "r²SCAN relaxation, 12 runs (150 to 151 atoms): 13 to 24 s each on one H200.", "r²SCAN single point, with a search for lower electronic states, in the DFT code, 9 runs (150 to 151 atoms): 43 to 91 s each on one H200."]}